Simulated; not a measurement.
{"film": "amorphous In–Ga–Zn oxide (In:Ga:Zn = 1:3:2)", "defect": "an added N₂ molecule", "series": "N₂ molecules in amorphous In–Ga–Zn oxide (In:Ga:Zn = 1:3:2), from site to site", "method": "Plane-wave PAW DFT in our DFT code, at the one k-point (¼, ¼, ¼) and at the film's own fixed lattice. r²SCAN found the structures, with the middle of a smooth cutoff at 330 eV in the searches and then at 540 eV. HSE06, DD-PBE0 and HISS are single points at those structures, at 510 eV. DD-PBE0 has 1/ε∞ = 0.294 of exact exchange, by the film's calculated ε∞, and HISS is a double range-separated hybrid. An even number of electrons was relaxed without spin, and then tested for a lower magnetic state in r²SCAN, but not in the hybrids. \"HSE06, relaxed\" is no single point, but has each structure converged again in HSE06. At each charge DFT relaxed starting structures about the site. Where a first round of those gave a form of the wanted sort, with an even number of electrons, a learned potential proposed more. The lowest form of that sort was taken, which needn't be the lowest in the cell. Where hops were searched, it then settled, step by step, into any lower minimum that it reaches with its charge kept, either over less than 0.2 eV or, if that minimum is no hop away, by a way no higher than its lowest hop. The film wasn't annealed about it. Only whole, neutral N₂ was searched. The first starts lay within about 3.5 Å of the chosen O, and were followed wherever they relaxed to. No dispersion correction was added, which would lower a molecule's energy in the film. Its turning and rattling are treated as harmonic vibrations, which is crude in a wide void. A formation energy counts from the free molecule at rest. The edges are from a 2×2×2 mesh through Γ. Electrons that spread over more than a quarter of the atoms are the band's, and give no value. Atoms' charges and spins, lengths and harmonic wavenumbers are r²SCAN's, the last with all but the defect's own atoms held. A free energy adds the ideal gases, those atoms' modes and an O₂'s spin states, less the chosen O's three modes for each O of the film that those atoms include or replace, and no other change in the film's vibrations or edges. To see whether the glass itself had relaxed, each of r²SCAN's forms was undone and relaxed, which can miss a gain. A form one hop away wasn't, and may include one. It's the end of a hop that was recorded, and others may end lower. In, Ga and Zn count as bonded to O, F or N within 2.65, 2.35 and 2.5 Å, and to Cl within 0.35 more. Two anions are bonded within 2.1 Å, or 2.3 with Cl. A metal's count of O leaves out an added O₂. Its bond to O is broken or made if it passes that length by 0.15 Å on both sides. Coordinates are in Å from the middle of the defect's anions, or from the O that has most of a lone hole, as are a form's distances to the chosen site and to other forms. The film's change leaves out any atom that is added or taken out, with its bonds.", "film's_making": "The film is modelled by 8 cubic, periodic and stoichiometric cells of 168 atoms, with no surface and no hydrogen of their own. A learned potential cooled each from a melt, at 10 K/ps from 1,900 to 700 K, at no pressure. r²SCAN relaxed the cells to zero pressure, though a cube keeps a shear stress of about 1 GPa, and aged them: it put a vacancy (neutral, and +2) or a proton at each O, or a hydride beside each metal atom, relaxed, undid that and relaxed again, and kept any form that was over 0.04 eV lower with no O–O or metal–metal bond. A wider search can still find lower ones. A sputtered or ALD film isn't made so, and its structure may differ.", "known_errors": "At 30 sites of ten such defects in three compositions, r²SCAN's search was repeated with up to twice the starts and other random shakes. Of their 55 forms, 51 kept their energy within 0.05 eV. The other four differed by 0.3 to 0.5 eV (20 to 35% of r²SCAN's mean gap), two each way, so a search can miss a lower form. In cells four times as large, relaxed again in r²SCAN at the lower cutoff and with no new search, 55 formation energies moved by 0.13 eV, and 39 levels by 0.12 (root mean squares; both about 9% of that gap). Those of charged added O, of two holes and of two trapped electrons moved by up to 0.5. At the same structures, 16 r²SCAN levels differed in VASP by 0.04 eV, and 47 formation energies by 0.08 (root mean squares; 3 and 6% of that gap).", "lab_check": "No energy or level of this defect in an amorphous film was compared with a measurement, so those and their trends with composition are unchecked.", "cell": {"atoms": "In12 Ga36 Zn24 O96", "side_Å": 12.78, "film's_density_g/cm³": 5.48}, "site": "cell 3, site 118, an O that was chosen beside its cell's widest void", "cell's_gap_eV": {"r²SCAN": 1.78, "HSE06": 2.94, "DD-PBE0": 4.08, "HISS": 3.87, "HSE06, relaxed": 3.0}, "charges": [{"charge": "0", "starting_structures": "27", "it_is": "an N₂ molecule", "bonds": ["N–N at 1.095 Å"], "its_anions": [{"atom": "N", "its_metals_(and_how_many_O_each_has)": "none", "Bader_charge_e": -0.09}, {"atom": "N", "its_metals_(and_how_many_O_each_has)": "none", "Bader_charge_e": -0.01}], "from_the_chosen_site_Å": 2.66, "film's_change": {"furthest_move": "Zn by 0.54 Å", "move_over_0.5_Å": "1 Zn", "bonds_broken": "1 Ga–O", "bonds_made": "2 Zn–O"}, "atoms_within_3.5_Å_xyz": "N -0.04 -0.34 -0.43; N 0.04 0.34 0.43; O -0.45 -1.65 2.10; O -0.77 2.70 -0.26; Ga -1.33 -1.31 -2.14; O -2.27 0.22 -1.71; O 2.33 -0.48 1.64; O 2.38 -0.16 -1.68; Ga -1.49 1.90 -1.72; Zn 2.96 0.50 0.01; Ga 1.76 -2.18 1.13; O -2.68 0.70 1.51; In 1.42 1.16 2.57; O -1.83 -2.55 -0.84; Ga -2.09 -0.79 2.35; O 2.26 2.21 0.81; O 0.19 -1.01 -3.17; O 0.77 -3.24 0.03; O -0.08 1.74 -2.85; Zn -1.09 -3.09 0.85; Ga 1.33 0.50 -3.09; O -0.45 2.02 2.74; Zn -1.74 2.68 1.40", "its_own_atoms'_wavenumbers_cm⁻¹": [2375, 283, 255, 220, 185, 182], "formation_energy_eV": {"r²SCAN": 0.83, "HSE06": 1.26, "DD-PBE0": 1.22, "HISS": 1.12, "HSE06, relaxed": 1.26}, "to_add_for_a_free_energy_eV": {"against": "1 bar of N₂", "100 °C": 0.63}}], "note_on_the_runs": "A run of rough relaxations has up to four, with the time of all and the steps of the longest.", "run_times": ["rough r²SCAN relaxations of a search, in our DFT code, 8 runs (168 to 170 atoms): 157 to 871 s each on 4 vCPUs (AMD EPYC, Intel Xeon).", "relaxations with a learned potential, and not DFT (170 atoms): 10 s on one shared H100.", "r²SCAN relaxation and single point, in our DFT code, 3 runs (168 to 170 atoms): 256 to 708 s each on 8 vCPUs (AMD EPYC, Intel Xeon).", "single points in HSE06, DD-PBE0, HISS, with the search for lower states, in our DFT code (170 atoms): 56 s on one H100.", "HSE06 relaxation and single point, in our DFT code (170 atoms): 26 s on one H100.", "r²SCAN force constants by finite differences, in our DFT code, 2 runs (168 to 170 atoms): 286 to 512 s each on 8 vCPUs (AMD EPYC, Intel Xeon).", "the molecule N₂ in each method, with its modes, in our DFT code (2 atoms): 301 s on 8 vCPUs (Intel Xeon).", "rough r²SCAN relaxations of a search, in our DFT code (168 atoms): 55 s on 8 vCPUs (AMD EPYC).", "single points in HSE06, DD-PBE0, HISS, with the search for lower states, in our DFT code (168 atoms): 39 s on one H200.", "HSE06 relaxation and single point, in our DFT code (168 atoms): 19 s on one H200.", "single points in r²SCAN, HSE06, DD-PBE0, HISS, with the search for lower states, in our DFT code (168 atoms): 130 s on one H200.", "single points in HSE06, with the search for lower states, in our DFT code (168 atoms): 36 s on one H200."]}